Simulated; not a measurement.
{"formula": "Sr4MgSi2N6", "space_group": "Fddd", "property": "infrared spectrum", "method": {"name": "r²SCAN, from the harmonic vibrations at Γ and the Born charges", "program": "dft", "known_error": "In our tests of r²SCAN on 200 measured infrared and Raman lines of 41 crystals, half of the frequencies were within 1.6% and nine in ten within 7%, soft ones worst, but no intensity was compared with a measurement."}, "notes": ["By symmetry, the optical modes are 7Ag + 10B1g + 11B2g + 11B3g, seen in Raman spectra alone; 9B1u + 10B2u + 10B3u, seen in infrared spectra alone; and 7Au, seen in neither.", "Only a few kinds of bond are examined in naming a mode's motion, so it may also stretch others.", "The lines are at their harmonic, transverse frequencies. Stability away from Γ wasn't calculated. Intensities are areas, averaged over directions and for a mole of the formula as it's written. A relative one has the largest as 100, and is null where symmetry forbids the line. Brackets give the direction of the field that is absorbed. Only the main shares of the kinetic energy are given.", "The remaining notes are on the crystal's structure and ground state.", "The gap in r²SCAN is typically 20 to 30% too narrow, by our tests."], "values": {"infrared_active_lines": 29, "strongest_line_cm-1": 843, "its_intensity_km_per_mol": 2457, "total_intensity_km_per_mol": 12373, "highest_polar_longitudinal_frequency_cm-1": 927, "lines": [{"frequency_cm-1": 58, "symmetry": "B2u (∥ b)", "relative_intensity": 0, "raman_active": false, "kinetic_energy": "Sr 99%"}, {"frequency_cm-1": 60, "symmetry": "B3u (∥ a)", "relative_intensity": 3, "raman_active": false, "kinetic_energy": "Sr 82%"}, {"frequency_cm-1": 88, "symmetry": "B3g", "relative_intensity": null, "raman_active": true, "kinetic_energy": "Sr 66%, N 22%"}, {"frequency_cm-1": 100, "symmetry": "B1g", "relative_intensity": null, "raman_active": true, "kinetic_energy": "Sr 97%"}, {"frequency_cm-1": 104, "symmetry": "B2g", "relative_intensity": null, "raman_active": true, "kinetic_energy": "Sr 98%"}, {"frequency_cm-1": 104, "symmetry": "Ag", "relative_intensity": null, "raman_active": true, "kinetic_energy": "Sr 100%"}, {"frequency_cm-1": 105, "symmetry": "B2u (∥ b)", "relative_intensity": 0, "raman_active": false, "kinetic_energy": "Sr 97%"}, {"frequency_cm-1": 107, "symmetry": "B1u (∥ c)", "relative_intensity": 14, "raman_active": false, "kinetic_energy": "Sr 73%, N 20%"}, {"frequency_cm-1": 108, "symmetry": "B3u (∥ a)", "relative_intensity": 2, "raman_active": false, "kinetic_energy": "Sr 93%"}, {"frequency_cm-1": 111, "symmetry": "B3g", "relative_intensity": null, "raman_active": true, "kinetic_energy": "Sr 87%"}, {"frequency_cm-1": 113, "symmetry": "Au", "relative_intensity": null, "raman_active": false, "kinetic_energy": "Sr 100%"}, {"frequency_cm-1": 119, "symmetry": "B2g", "relative_intensity": null, "raman_active": true, "kinetic_energy": "Sr 96%"}, {"frequency_cm-1": 135, "symmetry": "B2g", "relative_intensity": null, "raman_active": true, "kinetic_energy": "Sr 54%, N 19%, Si 16%"}, {"frequency_cm-1": 137, "symmetry": "B3g", "relative_intensity": null, "raman_active": true, "kinetic_energy": "Sr 73%, N 26%"}, {"frequency_cm-1": 142, "symmetry": "B1g", "relative_intensity": null, "raman_active": true, "kinetic_energy": "Sr 89%"}, {"frequency_cm-1": 146, "symmetry": "B3u (∥ a)", "relative_intensity": 19, "raman_active": false, "kinetic_energy": "Sr 46%, N 25%, Si 21%"}, {"frequency_cm-1": 155, "symmetry": "B3g", "relative_intensity": null, "raman_active": true, "kinetic_energy": "Sr 35%, N 32%, Si 23%"}, {"frequency_cm-1": 165, "symmetry": "Ag", "relative_intensity": null, "raman_active": true, "kinetic_energy": "Sr 100%"}, {"frequency_cm-1": 166, "symmetry": "B3u (∥ a)", "relative_intensity": 2, "raman_active": false, "kinetic_energy": "Sr 69%, N 29%"}, {"frequency_cm-1": 168, "symmetry": "B2g", "relative_intensity": null, "raman_active": true, "kinetic_energy": "Sr 87%"}, {"frequency_cm-1": 172, "symmetry": "B2u (∥ b)", "relative_intensity": 0, "raman_active": false, "kinetic_energy": "Sr 85%"}, {"frequency_cm-1": 178, "symmetry": "B1u (∥ c)", "relative_intensity": 31, "raman_active": false, "kinetic_energy": "Sr 43%, N 41%, Si 15%"}, {"frequency_cm-1": 181, "symmetry": "B3g", "relative_intensity": null, "raman_active": true, "kinetic_energy": "Sr 99%"}, {"frequency_cm-1": 182, "symmetry": "Au", "relative_intensity": null, "raman_active": false, "kinetic_energy": "Sr 99%"}, {"frequency_cm-1": 209, "symmetry": "B2u (∥ b)", "relative_intensity": 35, "raman_active": false, "kinetic_energy": "N 34%, Sr 33%, Si 20%"}, {"frequency_cm-1": 221, "symmetry": "B1g", "relative_intensity": null, "raman_active": true, "kinetic_energy": "N 69%, Si 27%", "motion": "shifts Si₂N₆ groups"}, {"frequency_cm-1": 221, "symmetry": "B3u (∥ a)", "relative_intensity": 0, "raman_active": false, "kinetic_energy": "N 61%, Sr 39%", "motion": "turns Si₂N₆ groups"}, {"frequency_cm-1": 221, "symmetry": "B2g", "relative_intensity": null, "raman_active": true, "kinetic_energy": "Sr 49%, N 22%, Mg 19%"}, {"frequency_cm-1": 233, "symmetry": "B3g", "relative_intensity": null, "raman_active": true, "kinetic_energy": "N 61%, Sr 38%", "motion": "turns Si₂N₆ groups"}, {"frequency_cm-1": 237, "symmetry": "B2g", "relative_intensity": null, "raman_active": true, "kinetic_energy": "Mg 56%, N 19%"}, {"frequency_cm-1": 238, "symmetry": "B2u (∥ b)", "relative_intensity": 11, "raman_active": false, "kinetic_energy": "Mg 65%"}, {"frequency_cm-1": 243, "symmetry": "B1g", "relative_intensity": null, "raman_active": true, "kinetic_energy": "N 60%, Mg 25%"}, {"frequency_cm-1": 251, "symmetry": "B2u (∥ b)", "relative_intensity": 0, "raman_active": false, "kinetic_energy": "N 72%, Si 25%", "motion": "turns Si₂N₆ groups"}, {"frequency_cm-1": 251, "symmetry": "B2g", "relative_intensity": null, "raman_active": true, "kinetic_energy": "N 72%, Si 25%", "motion": "turns Si₂N₆ groups"}, {"frequency_cm-1": 256, "symmetry": "B1u (∥ c)", "relative_intensity": 0, "raman_active": false, "kinetic_energy": "N 64%, Si 30%", "motion": "turns Si₂N₆ groups"}, {"frequency_cm-1": 274, "symmetry": "B1g", "relative_intensity": null, "raman_active": true, "kinetic_energy": "N 51%, Si 21%, Mg 19%"}, {"frequency_cm-1": 285, "symmetry": "B1u (∥ c)", "relative_intensity": 1, "raman_active": false, "kinetic_energy": "Mg 60%, N 31%"}, {"frequency_cm-1": 352, "symmetry": "Ag", "relative_intensity": null, "raman_active": true, "kinetic_energy": "N 99%", "motion": "bends Si₂N₆ groups"}, {"frequency_cm-1": 356, "symmetry": "Au", "relative_intensity": null, "raman_active": false, "kinetic_energy": "N 100%", "motion": "bends Si₂N₆ groups"}, {"frequency_cm-1": 356, "symmetry": "B3u (∥ a)", "relative_intensity": 0, "raman_active": false, "kinetic_energy": "N 98%", "motion": "bends Si₂N₆ groups"}, {"frequency_cm-1": 358, "symmetry": "B1g", "relative_intensity": null, "raman_active": true, "kinetic_energy": "Mg 43%, N 33%, Si 23%", "motion": "stretches Mg–N"}, {"frequency_cm-1": 364, "symmetry": "B1u (∥ c)", "relative_intensity": 12, "raman_active": false, "kinetic_energy": "N 61%, Mg 30%", "motion": "stretches Mg–N"}, {"frequency_cm-1": 373, "symmetry": "B3g", "relative_intensity": null, "raman_active": true, "kinetic_energy": "N 99%", "motion": "bends Si₂N₆ groups"}, {"frequency_cm-1": 420, "symmetry": "B3u (∥ a)", "relative_intensity": 37, "raman_active": false, "kinetic_energy": "Mg 79%, N 16%", "motion": "stretches Mg–N"}, {"frequency_cm-1": 422, "symmetry": "B3g", "relative_intensity": null, "raman_active": true, "kinetic_energy": "Mg 77%, N 17%", "motion": "stretches Mg–N"}, {"frequency_cm-1": 436, "symmetry": "B2u (∥ b)", "relative_intensity": 7, "raman_active": false, "kinetic_energy": "N 79%, Si 17%", "motion": "bends Si₂N₆ groups"}, {"frequency_cm-1": 439, "symmetry": "B2g", "relative_intensity": null, "raman_active": true, "kinetic_energy": "N 64%, Si 35%", "motion": "bends Si₂N₆ groups"}, {"frequency_cm-1": 441, "symmetry": "B2u (∥ b)", "relative_intensity": 6, "raman_active": false, "kinetic_energy": "N 71%, Si 26%", "motion": "bends Si₂N₆ groups"}, {"frequency_cm-1": 445, "symmetry": "B2g", "relative_intensity": null, "raman_active": true, "kinetic_energy": "N 88%", "motion": "bends Si₂N₆ groups"}, {"frequency_cm-1": 459, "symmetry": "Au", "relative_intensity": null, "raman_active": false, "kinetic_energy": "N 73%, Si 27%", "motion": "bends Si₂N₆ groups"}, {"frequency_cm-1": 460, "symmetry": "Ag", "relative_intensity": null, "raman_active": true, "kinetic_energy": "N 72%, Si 28%", "motion": "bends Si₂N₆ groups"}, {"frequency_cm-1": 468, "symmetry": "B1u (∥ c)", "relative_intensity": 0, "raman_active": false, "kinetic_energy": "Si 58%, N 41%", "motion": "bends Si₂N₆ groups"}, {"frequency_cm-1": 471, "symmetry": "B1g", "relative_intensity": null, "raman_active": true, "kinetic_energy": "Si 60%, N 40%", "motion": "bends Si₂N₆ groups"}, {"frequency_cm-1": 491, "symmetry": "B3g", "relative_intensity": null, "raman_active": true, "kinetic_energy": "N 85%", "motion": "bends Si₂N₆ groups"}, {"frequency_cm-1": 491, "symmetry": "B3u (∥ a)", "relative_intensity": 40, "raman_active": false, "kinetic_energy": "N 85%", "motion": "bends Si₂N₆ groups"}, {"frequency_cm-1": 537, "symmetry": "B1u (∥ c)", "relative_intensity": 11, "raman_active": false, "kinetic_energy": "N 68%, Si 28%", "motion": "bends Si₂N₆ groups"}, {"frequency_cm-1": 550, "symmetry": "B1g", "relative_intensity": null, "raman_active": true, "kinetic_energy": "N 85%", "motion": "bends Si₂N₆ groups"}, {"frequency_cm-1": 602, "symmetry": "Ag", "relative_intensity": null, "raman_active": true, "kinetic_energy": "N 70%, Si 29%", "motion": "bends Si₂N₆ groups"}, {"frequency_cm-1": 605, "symmetry": "Au", "relative_intensity": null, "raman_active": false, "kinetic_energy": "N 66%, Si 34%", "motion": "bends Si₂N₆ groups"}, {"frequency_cm-1": 611, "symmetry": "B1u (∥ c)", "relative_intensity": 0, "raman_active": false, "kinetic_energy": "N 94%", "motion": "stretches Si–N antisymmetrically"}, {"frequency_cm-1": 612, "symmetry": "B1g", "relative_intensity": null, "raman_active": true, "kinetic_energy": "N 93%", "motion": "stretches Si–N antisymmetrically"}, {"frequency_cm-1": 696, "symmetry": "B3u (∥ a)", "relative_intensity": 62, "raman_active": false, "kinetic_energy": "N 61%, Si 36%", "motion": "stretches Si–N"}, {"frequency_cm-1": 697, "symmetry": "B3g", "relative_intensity": null, "raman_active": true, "kinetic_energy": "N 63%, Si 34%", "motion": "stretches Si–N"}, {"frequency_cm-1": 708, "symmetry": "B2u (∥ b)", "relative_intensity": 57, "raman_active": false, "kinetic_energy": "Si 52%, N 48%", "motion": "stretches Si–N"}, {"frequency_cm-1": 708, "symmetry": "B2g", "relative_intensity": null, "raman_active": true, "kinetic_energy": "Si 52%, N 48%", "motion": "stretches Si–N"}, {"frequency_cm-1": 717, "symmetry": "Ag", "relative_intensity": null, "raman_active": true, "kinetic_energy": "N 88%", "motion": "stretches Si–N symmetrically"}, {"frequency_cm-1": 719, "symmetry": "Au", "relative_intensity": null, "raman_active": false, "kinetic_energy": "N 91%", "motion": "stretches Si–N symmetrically"}, {"frequency_cm-1": 800, "symmetry": "B3u (∥ a)", "relative_intensity": 50, "raman_active": false, "kinetic_energy": "N 89%", "motion": "stretches Si–N symmetrically"}, {"frequency_cm-1": 802, "symmetry": "B3g", "relative_intensity": null, "raman_active": true, "kinetic_energy": "N 89%", "motion": "stretches Si–N symmetrically"}, {"frequency_cm-1": 808, "symmetry": "B2u (∥ b)", "relative_intensity": 0, "raman_active": false, "kinetic_energy": "N 63%, Si 37%", "motion": "stretches Si–N antisymmetrically"}, {"frequency_cm-1": 810, "symmetry": "B2g", "relative_intensity": null, "raman_active": true, "kinetic_energy": "N 63%, Si 37%", "motion": "stretches Si–N antisymmetrically"}, {"frequency_cm-1": 843, "symmetry": "B1u (∥ c)", "relative_intensity": 100, "raman_active": false, "kinetic_energy": "N 63%, Si 36%", "motion": "stretches Si–N antisymmetrically"}, {"frequency_cm-1": 867, "symmetry": "Ag", "relative_intensity": null, "raman_active": true, "kinetic_energy": "N 70%, Si 30%", "motion": "stretches Si–N symmetrically"}, {"frequency_cm-1": 890, "symmetry": "Au", "relative_intensity": null, "raman_active": false, "kinetic_energy": "N 70%, Si 30%", "motion": "stretches Si–N symmetrically"}, {"frequency_cm-1": 907, "symmetry": "B1g", "relative_intensity": null, "raman_active": true, "kinetic_energy": "N 64%, Si 35%", "motion": "stretches Si–N antisymmetrically"}]}, "structure": {"origin_choice": 2, "cell": {"a": 7.737, "b": 10.449, "c": 19.828}, "sites": [["Sr", "16g", 0.125, 0.125, 0.2912], ["Sr", "16g", 0.125, 0.125, 0.4741], ["Mg", "8a", 0.125, 0.125, 0.125], ["Si", "16e", 0.4675, 0.125, 0.125], ["N", "16f", 0.125, 0.4979, 0.125], ["N", "32h", 0.0871, 0.3707, 0.4456]], "relaxed_in": "r²SCAN", "starting_structure": "a guess, made by putting other elements into another crystal's structure, and relaxing or resizing it with learned potentials"}, "ground_state": {"method": "r²SCAN", "program": "dft", "energy_above_hull_meV_per_atom": 0, "magnetic_order": "none"}, "notes_on_the_results": {"notes": ["The Born charges, as means over directions and each element's atoms, are 2.48 for Sr, 1.72 for Mg, 2.41 for Si and −2.74 for N. A line's dipole needn't follow from the mean Born charges, since their principal values run from 1.08 to 2.40 for Mg, from 1.48 to 3.31 for Si and from −3.62 to −2.14 for N."]}, "run_times": {"this_property": ["r²SCAN DFPT Γ-point phonons, permittivity and Born charges with their ground state (26 atoms, 48 k-points, further k-points of its own for the field's response): 71 s on 16 vCPUs (AMD EPYC)."]}}